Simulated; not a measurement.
{"series": "Ordered monolayers: R = octyl; bare α-Al₂O₃(0001); 5.11 molecules per nm²", "what_changes": "the head", "about": "These values are gathered from the members' own records, and the series may have further members that aren't given here. A pair of members is compared in the methods that have both. The methods disagree on it if two put it in opposite orders, each by more than any stated margin, and it's otherwise too close to tell if one is within that margin. Signs are counted likewise. A percentage is null where the mean size is within the margin. Agreement between methods doesn't show that they're right.", "quantities": [{"quantity": "the energy of the equation, per molecule, in eV", "members": [{"member": "R–COOH → RCOO* + H*", "rev-vdW-DF2": -2.74, "r²SCAN+rVV10": -2.87, "optB88-vdW": -3.15, "BEEF-vdW": -2.38}, {"member": "R–NH₂ → RNH₂*", "rev-vdW-DF2": -2.03, "r²SCAN+rVV10": -2.14, "optB88-vdW": -2.39, "BEEF-vdW": -1.61}, {"member": "R–OH → RO* + H*", "rev-vdW-DF2": -2.25, "r²SCAN+rVV10": -2.29, "optB88-vdW": -2.61, "BEEF-vdW": -2.11}, {"member": "R–PO(OH)₂ → RPO₃H* + H*", "note": "Protons moved as it relaxed. In each cell the molecules have given 2 to the face, where by the equation they give 1. The values are of the relaxed structure. One of the face's Al has moved by 1.9 Å under the layer, and the values include that change of the face.", "rev-vdW-DF2": -3.95, "r²SCAN+rVV10": -4.3, "optB88-vdW": -4.42, "BEEF-vdW": -3.18}, {"member": "R–SH → RS* + H*", "rev-vdW-DF2": -2.01, "r²SCAN+rVV10": -2.1, "optB88-vdW": -2.36, "BEEF-vdW": -1.61}, {"member": "R–SO₃H → RSO₃* + H*", "rev-vdW-DF2": -2.96, "r²SCAN+rVV10": -3.19, "optB88-vdW": -3.43, "BEEF-vdW": -2.34}], "agreement": {"margin": 0.1, "r²SCAN+rVV10 against rev-vdW-DF2": {"on_each_member's_sign": {"agree": 6, "disagree": 0}, "on_each_pair's_order": {"agree": 14, "disagree": 0, "too_close_to_tell": 1}, "mean_difference": -0.158, "mean_absolute_difference_as_percent_of_the_mean_size": 6.0, "mean_absolute_difference_in_changes_between_members_as_percent_of_their_mean_size": 15.3}, "optB88-vdW against rev-vdW-DF2": {"on_each_member's_sign": {"agree": 6, "disagree": 0}, "on_each_pair's_order": {"agree": 14, "disagree": 0, "too_close_to_tell": 1}, "mean_difference": -0.403, "mean_absolute_difference_as_percent_of_the_mean_size": 15.2, "mean_absolute_difference_in_changes_between_members_as_percent_of_their_mean_size": 7.6}, "BEEF-vdW against rev-vdW-DF2": {"on_each_member's_sign": {"agree": 6, "disagree": 0}, "on_each_pair's_order": {"agree": 13, "disagree": 0, "too_close_to_tell": 2}, "mean_difference": 0.452, "mean_absolute_difference_as_percent_of_the_mean_size": 17.0, "mean_absolute_difference_in_changes_between_members_as_percent_of_their_mean_size": 30.4}}}, {"quantity": "the change of work function, in eV"}]}